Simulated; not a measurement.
{"material": "P-4m2 HgCdTe₂(001) [zincblende (100)] on I-42m Cu₂CdSnTe₄(001)", "family": "junctions of semiconductors and insulators", "design": {"substrate": "Cu2CdSnTe4", "film": "HgCdTe2", "fit": 1}, "method": "One abrupt interface between two stoichiometric slabs in vacuum, at 0 K, with the film strained to the substrate. Indices are on the axes of each space group's standard setting. Each crystal was relaxed beforehand in r²SCAN+rVV10 in VASP. The learned potential PET-MAD ranked its faces and endings, and with D3 chose the arrangement, and but for magnetic metals and some other magnets set the film's thinning and inner displacements and each slab's far face, which DFT holds as they are. r²SCAN+rVV10 in our DFT code (PAW, 480 eV, dipole correction) relaxed up to 6 Å on each side of the interface, and the same atoms of each slab alone, for up to three pairs of endings. The values are those of the pair with the highest work of separation less the cost of its two cuts, which is the potential's less what the bare slabs gain in DFT. Band edges are those of the unstrained bulk crystals in HSE06, plus any spin–orbit shift from r²SCAN in VASP, lined up by the atoms' potentials in each slab's middle, and followed to the interface along any field there.", "check_against_measurements": {"summary": "The valence offsets were compared with published measurements on 103 pairs, whatever face was measured, and the conduction offsets on 40, many of them derived from measured gaps. They were 0.91 and 0.93 eV off (root mean square). Half of the valence offsets were within 0.38 eV, but 19 missed by over 1 eV, and the worst by 3.9 eV. Sorted afterwards, those with a face that is said to be made neutral by a partly filled plane, or with a warning of a field, did no better than predicting no change, and those with a gap of over 6 eV were about 1.2 eV off. The work and the dipole are unchecked. About a fifth of the library was added after this comparison: most of its magnets, ordered alloys and semimetals, every crystal of over 24 atoms, and those with Pr, Nd or a noble gas.", "properties": {"valence offset": {"bar": "missed, with a mean error in a change of 0.92 eV, against a bar of 0.35 and 1.76 for predicting no change", "least_change_taken_as_resolved": "0.95 eV"}, "conduction offset": {"bar": "missed, with a mean error in a change of 0.70 eV, against a bar of 0.35 and 1.42 for predicting no change", "least_change_taken_as_resolved": "0.95 eV"}}}, "warnings": ["Spin–orbit coupling may close or invert Cu₂CdSnTe₄'s gap, which these edges don't allow for, so they may be out by a few tenths of an eV.", "Spin–orbit coupling may close or invert HgCdTe₂'s gap, which these edges don't allow for, so they may be out by a few tenths of an eV.", "Under this face, HgCdTe₂'s ordered cell has planes with unlike shares of Hg and Cd, where a random alloy's are alike. So its bare levels and the values belong to this ordering and ending, and needn't be the alloy's.", "HgCdTe₂ is a small ordered cell, which stands for a crystal whose mixed atoms are usually disordered. Its gap and band edges may differ from a random one's by a few tenths of an eV.", "Nothing tests how far the two crystals would react in time, or whether this interface could be grown. Other faces, endings or oxygen contents can give very different values."], "caution": "Some of these results are doubtful; see the notes after them.", "substrate": {"formula": "Cu2CdSnTe4", "space_group": "I-42m", "lattice_lengths_A": [6.214, 6.214, 12.35], "face": "(001)", "cells_in_the_ending": 1, "outer_planes_before_relaxing": "Cu, Te₂ at 1.3 Å (the cut goes through a plane of Cu₂, and leaves it partly filled, with Cu)", "on_the_relaxed_bare_face": "each element's outermost atom lies at a depth of 0.0 Å for Te, 0.0 Å for Cu, 1.7 Å for Cd and 1.8 Å for Sn", "hse06_gap_eV": 0.51, "r2scan_rvv10_gap_without_spin_orbit_coupling_eV": 0.17, "spin_orbit_coupling_included": true, "bare_ionisation_energy_eV": 4.87, "bare_electron_affinity_eV": 4.36}, "film": {"formula": "HgCdTe2", "space_group": "P-4m2", "lattice_lengths_A": [4.609, 4.609, 6.555], "face": "(001)", "cells_in_the_ending": 2, "outer_planes_before_relaxing": "Hg, Te₂ at 1.6 Å", "on_the_relaxed_bare_face": "each element's outermost atom lies at a depth of 0.0 Å for Hg, 0.1 Å for Te and 1.9 Å for Cd", "note": "The lattice lengths are the unstrained crystal's, and the bare levels the strained film's.", "hse06_gap_eV": 0.43, "r2scan_rvv10_gap_without_spin_orbit_coupling_eV": 0.29, "spin_orbit_coupling_included": true, "bare_ionisation_energy_eV": 4.96, "bare_electron_affinity_eV": 4.53}, "fit": "2 cells of HgCdTe₂(001) on 1 of Cu₂CdSnTe₄(001), with [110] along [100], in 38.6 Å² and 64 atoms; the film is strained by −4.7% and −4.7% in the plane and +6.5% along its normal", "values": {"valence_offset_eV": 0.14, "conduction_offset_eV": 0.06, "work_of_separation_J_per_m2": 0.6, "shortest_distance_across_A": 2.55, "interface_dipole_eV": 0.24, "alignment": "between types I and II, as the two conduction edges are nearly level"}, "standard_errors": {}, "definitions": {"valence_offset_eV": "The film's valence edge less the substrate's.", "conduction_offset_eV": "The film's conduction edge less the substrate's.", "work_of_separation_J_per_m2": "The energy to part the interface into two relaxed slabs, with the film still strained.", "shortest_distance_across_A": "The shortest distance between an atom of the substrate and one of the film.", "interface_dipole_eV": "How far joining raises the film's levels against the substrate's, from where a common vacuum level puts them."}, "search": ["the learned potential PET-MAD, with D3's dispersion, relaxed 32 placings, and has a work of separation of 0.62 J/m² for this one", "Cu₂CdSnTe₄ ends, before relaxing and in one cell of its face, in Cu, Te₂ at 1.3 Å (the cut goes through a plane of Cu₂, and leaves it partly filled, with Cu)", "HgCdTe₂(001) is made neutral by a partly filled outer plane, and ends, before relaxing and in 2 cells of its face, in Hg, Te₂ at 1.6 Å", "HgCdTe₂'s indices are on its ordered cell's axes, and its (001) is the (100) face of its parent zincblende"], "other_endings": [], "bonding": "shortest distance across 2.55 Å (Te–Cu, the film's atom first); contacts within 1.17 times their covalent radii and 0.7 Å of both atoms' shortest: Te–Cu 5.2 per nm² at 2.55 Å, Hg–Te 5.2 per nm² at 2.92–2.93 Å", "structure": {"cell_A": [[6.214, 0.0, 0.0], [0.0, 6.214, 0.0], [0.0, 0.0, 64.0]], "symbols": "Cu Te Te Cd Sn Te Te Cu Cu Te Te Cd Sn Te Te Cu Cu Te Te Cd Sn Te Te Cu Cu Te Te Cd Sn Te Te Cu Hg Te Te Cd Cd Te Te Hg Hg Te Te Cd Cd Te Te Hg Hg Te Te Cd Cd Te Te Hg Hg Te Te Cd Cd Te Te Hg", "substrate_atoms": 32, "positions_from_the_learned_potential_A": [[3.11, 0.03, 7.17], [4.88, 1.68, 7.17], [1.37, 4.56, 7.17], [3.1, 3.1, 8.87], [6.21, 6.21, 8.95], [1.55, 1.54, 10.68], [4.66, 4.67, 10.68], [0.0, 3.11, 12.01], [3.11, 0.0, 12.01], [1.57, 4.65, 13.34], [4.65, 1.57, 13.34], [0.0, 0.0, 15.1], [3.11, 3.11, 15.1], [4.65, 4.65, 16.85], [1.57, 1.57, 16.85], [3.11, 0.0, 18.18], [0.0, 3.11, 18.18], [4.67, 1.54, 19.52], [1.54, 4.67, 19.52], [3.11, 3.11, 21.27], [0.0, 0.0, 21.27], [1.54, 1.54, 23.03], [4.67, 4.67, 23.03], [0.0, 3.11, 24.36], [3.11, 0.0, 24.36], [1.58, 4.64, 25.69], [4.63, 1.58, 25.69], [6.21, 0.0, 27.41], [3.1, 3.1, 27.46], [4.72, 4.6, 29.17], [1.48, 1.62, 29.17], [6.21, 3.11, 30.62], [0.0, 3.11, 56.83], [4.37, 4.96, 56.69], [1.87, 1.26, 56.71], [0.02, 0.0, 54.91], [3.12, 3.1, 54.91], [1.56, 4.65, 53.17], [4.69, 1.56, 53.17], [0.01, 3.11, 51.42], [3.12, 0.0, 51.42], [4.67, 4.66, 49.67], [1.56, 1.56, 49.67], [0.01, 0.0, 47.93], [3.12, 3.11, 47.93], [1.56, 4.66, 46.19], [4.67, 1.56, 46.19], [0.01, 3.11, 44.44], [3.12, 0.0, 44.44], [4.67, 4.66, 42.69], [1.56, 1.56, 42.69], [0.01, 0.0, 40.95], [3.12, 3.11, 40.95], [1.56, 4.66, 39.21], [4.67, 1.56, 39.21], [0.01, 3.11, 37.46], [3.12, 0.0, 37.46], [4.65, 4.65, 35.71], [1.58, 1.56, 35.71], [6.21, 0.01, 34.01], [3.1, 3.11, 33.95], [1.37, 4.52, 32.25], [4.84, 1.7, 32.25], [3.1, 0.01, 31.0]], "relaxed_positions_A": [[3.11, 0.03, 7.17], [4.88, 1.68, 7.17], [1.37, 4.56, 7.17], [3.1, 3.1, 8.87], [6.21, 6.21, 8.95], [1.55, 1.54, 10.68], [4.66, 4.67, 10.68], [0.0, 3.11, 12.01], [3.11, 0.0, 12.01], [1.57, 4.65, 13.34], [4.65, 1.57, 13.34], [0.0, 0.0, 15.1], [3.11, 3.11, 15.1], [4.65, 4.65, 16.85], [1.57, 1.57, 16.85], [3.11, 0.0, 18.18], [0.0, 3.11, 18.18], [4.67, 1.54, 19.52], [1.54, 4.67, 19.52], [3.11, 3.11, 21.27], [0.0, 0.0, 21.27], [1.54, 1.54, 23.03], [4.67, 4.67, 23.03], [0.0, 3.11, 24.36], [3.11, 0.0, 24.36], [1.58, 4.64, 25.69], [4.63, 1.58, 25.69], [6.21, 0.0, 27.41], [3.1, 3.1, 27.46], [4.72, 4.6, 29.17], [1.48, 1.62, 29.17], [6.21, 3.11, 30.62], [0.0, 3.11, 56.83], [4.37, 4.96, 56.69], [1.87, 1.26, 56.71], [0.02, 0.0, 54.91], [3.12, 3.1, 54.91], [1.56, 4.65, 53.17], [4.69, 1.56, 53.17], [0.01, 3.11, 51.42], [3.12, 0.0, 51.42], [4.67, 4.66, 49.67], [1.56, 1.56, 49.67], [0.01, 0.0, 47.93], [3.12, 3.11, 47.93], [1.56, 4.66, 46.19], [4.67, 1.56, 46.19], [0.01, 3.11, 44.44], [3.12, 0.0, 44.44], [4.67, 4.66, 42.69], [1.56, 1.56, 42.69], [0.01, 0.0, 40.95], [3.12, 3.11, 40.95], [1.56, 4.66, 39.21], [4.67, 1.56, 39.21], [0.01, 3.11, 37.46], [3.12, 0.0, 37.46], [4.65, 4.65, 35.71], [1.58, 1.56, 35.71], [6.21, 0.01, 34.01], [3.1, 3.11, 33.95], [1.37, 4.52, 32.25], [4.84, 1.7, 32.25], [3.1, 0.01, 31.0]], "largest_force_eV_per_A": 0.073}, "notes_on_the_results": {"known_limit": "Our DFT code often warns that a k-mesh, which is shifted off Γ, lacks the crystal's symmetry. For 107 bulk crystals with that warning, the HSE06 gaps were within 0.1 eV of VASP's. Its effect on the slabs is untested. ", "warnings": ["Cu₂CdSnTe₄'s bare levels, and so the dipole, are those of its partly filled plane, and may be far from a real surface's. So may the line-up, where the crystals hardly bond.", "HgCdTe₂'s bare levels, and so the dipole, are those of its partly filled plane, and may be far from a real surface's. So may the line-up, where the crystals hardly bond.", "Alone, the slab of Cu₂CdSnTe₄ has rearranged, moving an atom of Cu by 1.3 Å. Its bare levels are that slab's, and the work is measured against it.", "Alone, the slab of HgCdTe₂ has rearranged, moving an atom of Hg by 1.6 Å. Its bare levels are that slab's, and the work is measured against it."]}, "run_times": ["structure search with the learned potential PET-MAD and D3 (64 atoms): 132 s on 16 vCPUs (AMD EPYC).", "r²SCAN+rVV10 potentials and edges of a bulk crystal in our DFT code, 2 runs (4 to 8 atoms): 4 to 8 s each on 16 vCPUs (AMD EPYC).", "HSE06 band edges of a bulk crystal in our DFT code, 2 runs (4 to 8 atoms): 8 to 22 s each on 16 vCPUs (AMD EPYC, Intel Xeon).", "r²SCAN+rVV10 relaxation of a slab in our DFT code, 3 runs (32 to 64 atoms): 46 to 126 s each on 16 vCPUs (AMD EPYC).", "r²SCAN+rVV10 single point of a slab in our DFT code, 3 runs (32 to 64 atoms): 23 to 222 s each on 16 vCPUs (AMD EPYC)."]}